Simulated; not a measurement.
{"material": "P2₁/c Co₂Al₉(001) on Fm-3m PbSe(100)", "family": "metals on semiconductors and insulators", "design": {"substrate": "PbSe", "film": "Co2Al9", "fit": 1}, "method": "One abrupt interface between two stoichiometric slabs in vacuum, at 0 K, with the film strained to the substrate. Indices are on the axes of each space group's standard setting. Each crystal was relaxed beforehand in r²SCAN+rVV10 in VASP. The learned potential PET-MAD ranked its faces and endings, and with D3 chose the arrangement, and but for magnetic metals and some other magnets set the film's thinning and inner displacements and each slab's far face, which DFT holds as they are. r²SCAN+rVV10 in our DFT code (PAW, 480 eV, dipole correction) relaxed up to 6 Å on each side of the interface, and the same atoms of each slab alone, for up to three pairs of endings. The values are those of the pair with the highest work of separation less the cost of its two cuts, which is the potential's less what the bare slabs gain in DFT. Band edges are those of the unstrained bulk crystals in HSE06, plus any spin–orbit shift, lined up by the atoms' potentials in each slab's middle, and followed to the interface along any field there. The spin–orbit shifts of PbSe are HSE06's own, on that build. They're how far the whole zone's edges move, against the mean potential, when the coupling is turned on.", "check_against_measurements": {"summary": "The barriers were compared with published measurements on 249 pairs, whatever face was measured and with a pair's two barriers related by its measured gap, and were 0.45 eV off for electrons and 0.53 for holes (root mean square), with the largest misses on wide gaps. Their differences between two substrates under one metal beat predicting none, though for electrons only narrowly without the gaps of over 5 eV, but those between two metals on one substrate didn't: they were 0.44 eV off against 0.38, though 70% of those measured at 0.2 eV or more had the right sign. The works were compared with those of 62 pairs, mostly from liquid drops on ceramics or glass and then raised by 28% (the median by which the solid metals' calculated surface energies exceed their liquids' measured surface tensions), and were 0.76 J/m² too high on average, most of all on nitrides, SiC and diamond, and their differences were worse than predicting none (1.04 against 0.54 J/m²). The dipole is unchecked. Where two metals' barriers were calculated to differ by 0.65 eV or more, the measured difference was typically a third of that, so a ranking of metals is the calculation's, and may not hold in real contacts. The 25 electron barriers that were calculated at 0.6 eV or less, with 1.5 eV or more for holes, were 0.5 eV too low on average. About a fifth of the library was added after this comparison: most of its magnets, ordered alloys and semimetals, every crystal of over 24 atoms, and those with Pr, Nd or a noble gas. Eleven electron barriers with those metals, seven of them Cr's, were then 0.77 eV off, or 0.43 without Cr on BN, which was 2.2 eV too low. Three more were stopped unfinished.", "properties": {"electron barrier": {"bar": "missed, with an error in a change of substrate of 0.63 eV, against a bar of 0.40 and 1.31 for predicting no change", "least_change_taken_as_resolved": "0.65 eV"}, "hole barrier": {"bar": "missed, with an error in a change of substrate of 0.80 eV, against a bar of 0.40 and 1.71 for predicting no change", "least_change_taken_as_resolved": "0.8 eV"}}, "failed": {"a barrier's change between two metals on one substrate": "an error of 0.44 eV, against a bar of 0.40 and 0.38 for predicting no change", "work of separation": "an error in a change of 1.04 J/m², against a bar of 0.45 and 0.54 for predicting no change"}}, "known_limit": "Against measurements of liquid metals on crystals with a gap, this method's works of separation did worse than predicting no change. They are those of ideal, clean faces, and can be many times the measured ones, above all on diamond, SiC and nitrides. Our DFT code often warns that a k-mesh, which is shifted off Γ, lacks the crystal's symmetry. For 107 bulk crystals with that warning, the HSE06 gaps were within 0.1 eV of VASP's. Its effect on the slabs is untested.", "warnings": ["Nothing tests how far the two crystals would react in time, or whether this interface could be grown. Other faces, endings or oxygen contents can give very different values."], "caution": "Some of these results are doubtful; see the notes after them.", "substrate": {"formula": "PbSe", "space_group": "Fm-3m", "lattice_lengths_A": [6.145, 6.145, 6.145], "face": "(100)", "cells_in_the_ending": 1, "outer_planes_before_relaxing": "PbSe, PbSe at 3.1 Å", "on_the_relaxed_bare_face": "each element's outermost atom lies at a depth of 0.0 Å for Se and 0.1 Å for Pb", "hse06_gap_eV": 0.15, "r2scan_rvv10_gap_without_spin_orbit_coupling_eV": 0.57, "spin_orbit_coupling_included": true, "bare_ionisation_energy_eV": 4.51, "bare_electron_affinity_eV": 4.36}, "film": {"formula": "Co2Al9", "space_group": "P2_1/c", "lattice_lengths_A": [6.127, 6.216, 8.448], "face": "(001)", "cells_in_the_ending": 1, "outer_planes_before_relaxing": "Co, Al₂ at 0.5 Å, Al₂ at 0.9 Å, Co at 1.4 Å", "on_the_relaxed_bare_face": "each element's outermost atom lies at a depth of 0.0 Å for Co and 0.1 Å for Al", "note": "The lattice lengths are the unstrained crystal's, and the bare levels the strained film's.", "bare_work_function_eV": 4.41}, "fit": "1 cell of Co₂Al₉(001) on 2 of PbSe(100), with [010] along [001], in 37.8 Å² and 65 atoms; the film is strained by +0.3% and −1.1% in the plane and +0.4% along its normal", "values": {"electron_barrier_eV": null, "hole_barrier_eV": null, "work_of_separation_J_per_m2": 1.12, "shortest_distance_across_A": 2.41, "interface_dipole_eV": null}, "standard_errors": {"electron_barrier_eV": null, "hole_barrier_eV": null, "interface_dipole_eV": null}, "definitions": {"electron_barrier_eV": "The substrate's conduction edge less the Fermi level.", "hole_barrier_eV": "The Fermi level less the substrate's valence edge.", "work_of_separation_J_per_m2": "The energy to part the interface into two relaxed slabs, with the film still strained.", "shortest_distance_across_A": "The shortest distance between an atom of the substrate and one of the film.", "interface_dipole_eV": "How far joining raises the film's levels against the substrate's, from where a common vacuum level puts them.", "standard_errors": "Rough allowances for tied endings, a field in a slab, charge in r²SCAN's bands or a semimetal's gap on the k-mesh. They aren't statistical, and leave out the method's own error."}, "search": ["the learned potential PET-MAD, with D3's dispersion, relaxed 32 placings of 2 pairs of endings, and has a work of separation of 1.24 J/m² for this one", "PbSe ends, before relaxing and in one cell of its face, in PbSe, PbSe at 3.1 Å", "Co₂Al₉ ends, before relaxing and in one cell of its face, in Co, Al₂ at 0.5 Å, Al₂ at 0.9 Å, Co at 1.4 Å"], "other_endings": null, "bonding": "shortest distance across 2.41 Å (Co–Se, the film's atom first); contacts within 1.17 times their covalent radii and 0.7 Å of both atoms' shortest: Co–Se 2.6 per nm² at 2.41 Å, Al–Se 5.3 per nm² at 2.56–2.59 Å, Co–Pb 2.6 per nm² at 2.71 Å, Al–Pb 2.6 per nm² at 3.08 Å", "structure": {"cell_A": [[4.345, 4.345, 0.0], [-4.345, 4.345, 0.0], [0.0, 0.0, 48.0]], "symbols": "Pb Se Pb Se Pb Se Pb Se Pb Se Pb Se Pb Se Pb Se Pb Se Pb Se Pb Se Pb Se Pb Se Pb Se Pb Se Pb Se Al Al Al Al Al Co Al Al Al Al Co Al Al Al Al Al Co Al Al Al Al Co Al Al Al Al Al Co Al Al Al Al Co", "substrate_atoms": 32, "positions_from_the_learned_potential_A": [[2.17, 2.17, 6.57], [-0.0, 8.68, 6.55], [4.34, 4.34, 9.45], [2.17, 2.17, 9.46], [2.17, 2.17, 12.66], [0.0, 0.0, 12.66], [0.0, 0.0, 15.73], [2.17, 2.17, 15.73], [2.17, 2.17, 18.8], [0.0, 0.0, 18.8], [0.0, 0.0, 21.88], [2.17, 2.17, 21.88], [-2.18, 6.44, 24.87], [0.07, 0.07, 24.83], [-0.65, 7.97, 27.87], [-2.64, 5.57, 28.6], [2.17, 6.52, 6.57], [-0.0, 4.34, 6.55], [-0.0, 4.34, 9.45], [2.17, 6.51, 9.46], [-2.17, 2.17, 12.66], [0.0, 4.35, 12.66], [0.0, 4.35, 15.73], [-2.17, 2.17, 15.73], [-2.17, 2.17, 18.8], [0.0, 4.35, 18.8], [0.0, 4.35, 21.88], [-2.17, 2.17, 21.88], [2.12, 6.49, 24.91], [-0.05, 4.35, 24.87], [-0.1, 3.82, 28.47], [1.74, 6.06, 27.94], [-2.03, 4.13, 41.45], [0.71, 3.21, 41.34], [-1.11, 6.83, 41.4], [1.57, 5.95, 41.29], [-0.24, 0.64, 40.89], [-0.25, 5.0, 40.06], [-2.44, 5.82, 39.31], [-1.08, 2.84, 39.28], [1.93, 4.21, 39.12], [0.47, 7.17, 39.12], [-0.25, 0.7, 38.46], [-0.25, 5.08, 37.51], [0.65, 2.49, 37.1], [-2.84, 4.28, 37.11], [2.35, 6.07, 37.06], [3.26, 3.51, 36.76], [-1.08, 3.55, 35.72], [-1.79, 5.78, 35.16], [1.08, 4.4, 35.16], [-0.27, 1.4, 34.87], [1.1, 7.18, 34.81], [3.23, 3.59, 34.29], [-1.13, 3.61, 33.32], [1.42, 2.72, 32.95], [-0.44, 6.23, 32.76], [2.11, 5.41, 32.91], [-3.9, 4.45, 32.61], [0.38, 4.42, 31.47], [-1.84, 4.86, 30.92], [-0.43, 2.2, 31.07], [2.55, 3.82, 30.75], [0.99, 6.49, 30.34], [-4.01, 4.45, 30.21]], "relaxed_positions_A": [[2.17, 2.17, 6.57], [-0.0, 8.68, 6.55], [4.34, 4.34, 9.45], [2.17, 2.17, 9.46], [2.17, 2.17, 12.66], [0.0, 0.0, 12.66], [0.0, 0.0, 15.73], [2.17, 2.17, 15.73], [2.17, 2.17, 18.8], [0.0, 0.0, 18.8], [0.0, 0.0, 21.88], [2.17, 2.17, 21.88], [-2.19, 6.45, 24.85], [0.06, 0.07, 24.82], [-0.65, 7.96, 27.87], [-2.72, 5.61, 28.61], [2.17, 6.52, 6.57], [-0.0, 4.34, 6.55], [-0.0, 4.34, 9.45], [2.17, 6.51, 9.46], [-2.17, 2.17, 12.66], [0.0, 4.35, 12.66], [0.0, 4.35, 15.73], [-2.17, 2.17, 15.73], [-2.17, 2.17, 18.8], [0.0, 4.35, 18.8], [0.0, 4.35, 21.88], [-2.17, 2.17, 21.88], [2.11, 6.48, 24.88], [-0.03, 4.33, 24.91], [-0.13, 3.86, 28.34], [1.75, 6.07, 27.96], [-2.02, 4.11, 41.5], [0.72, 3.2, 41.4], [-1.1, 6.82, 41.45], [1.58, 5.94, 41.34], [-0.24, 0.63, 40.94], [-0.25, 4.99, 40.11], [-2.44, 5.81, 39.36], [-1.07, 2.83, 39.33], [1.93, 4.2, 39.17], [0.47, 7.16, 39.17], [-0.24, 0.68, 38.52], [-0.24, 5.07, 37.56], [0.66, 2.48, 37.16], [-2.83, 4.26, 37.16], [2.36, 6.05, 37.11], [3.27, 3.49, 36.82], [-1.08, 3.54, 35.77], [-1.81, 5.75, 35.16], [1.08, 4.38, 35.2], [-0.27, 1.4, 34.9], [1.11, 7.16, 34.86], [3.23, 3.56, 34.32], [-1.11, 3.57, 33.35], [1.43, 2.72, 32.96], [-0.42, 6.21, 32.79], [2.12, 5.38, 32.95], [-3.9, 4.45, 32.64], [0.38, 4.42, 31.49], [-1.84, 4.81, 30.91], [-0.4, 2.19, 31.04], [2.52, 3.86, 30.71], [0.95, 6.48, 30.36], [-4.01, 4.41, 30.26]], "largest_force_eV_per_A": 0.044}, "notes_on_the_results": {"warnings": ["Spin–orbit coupling may close or invert PbSe's gap, so its edges may be out by a few tenths of an eV.", "The joined cell has rearranged, moving an atom of Se in PbSe by 1.2 Å, and another search could end elsewhere.", "The comparison with measurements had no search of the whole zone, and took every spin–orbit shift from r²SCAN, so it doesn't test how the edges of PbSe are found here."], "why_null": "Values of electron_barrier_eV, hole_barrier_eV, interface_dipole_eV and other_endings that aren't known to be sound are left out."}, "run_times": ["structure search with the learned potential PET-MAD and D3 (65 atoms): 142 s on 16 vCPUs (AMD EPYC).", "r²SCAN+rVV10 potentials and edges of a bulk crystal in our DFT code (2 atoms): 4 s on 16 vCPUs (AMD EPYC).", "HSE06 band edges of a bulk crystal in our DFT code (2 atoms): 6 s on 16 vCPUs (AMD EPYC).", "r²SCAN+rVV10 relaxation of a slab in our DFT code, 5 runs (32 to 65 atoms): 87 to 550 s each on 16 vCPUs (Intel Xeon).", "r²SCAN+rVV10 single point of a slab in our DFT code, 5 runs (32 to 65 atoms): 27 to 203 s each on 16 vCPUs (AMD EPYC, Intel Xeon).", "HSE06 band edges of PbSe, at listed points and over the zone, in our DFT code (2 atoms): 9 s on 16 vCPUs (Intel Xeon).", "HSE06 band edges of PbSe over the zone, without and with spin–orbit coupling, each started from r²SCAN, in our DFT code (2 atoms): 41 s on 16 vCPUs (Intel Xeon)."]}